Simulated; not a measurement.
{"material": "P6₃/mmc WSe₂(0001) on R-3c Ga₂O₃(0001)", "family": "junctions of semiconductors and insulators", "design": {"substrate": "Ga2O3 R-3c", "film": "WSe2", "fit": 1}, "method": "One abrupt interface between two stoichiometric slabs in vacuum, at 0 K, with the film strained to the substrate. Each crystal was relaxed beforehand in r²SCAN+rVV10 in VASP. The learned potential PET-MAD ranked its faces and endings, and with D3 chose the arrangement, and but for a ferromagnet set the film's thinning and inner displacements and each slab's far face, which DFT holds as they are. r²SCAN+rVV10 in our DFT code (PAW, 480 eV, dipole correction) relaxed up to 6 Å on each side of the interface, and the same atoms of each slab alone, for up to three pairs of endings. The values are those of the pair with the highest work of separation less what its two cuts cost in the potential. Band edges are those of the unstrained bulk crystals in HSE06, plus any spin–orbit shift from r²SCAN in VASP, lined up by the atoms' potentials in each slab's middle, and followed to the interface along any field there.", "check_against_measurements": {"summary": "The valence offsets were compared with published measurements on 103 pairs, whatever face was measured, and the conduction offsets on 40, many of them derived from measured gaps. They were 0.91 and 0.93 eV off (root mean square). Half of the valence offsets were within 0.38 eV, but 19 missed by over 1 eV, and the worst by 3.9 eV. Sorted afterwards, those with a face that is said to be made neutral by a partly filled plane, or with a warning of a field, did no better than predicting no change, and those with a gap of over 6 eV were about 1.2 eV off. The work and the dipole are unchecked. About a fifth of the library was added after this comparison: most of its magnets, ordered alloys and semimetals, every crystal of over 24 atoms, and those with Pr, Nd or a noble gas.", "properties": {"valence offset": {"bar": "missed, with a mean error in a change of 0.92 eV, against a bar of 0.35 and 1.76 for predicting no change", "least_change_taken_as_resolved": "0.95 eV"}, "conduction offset": {"bar": "missed, with a mean error in a change of 0.70 eV, against a bar of 0.35 and 1.42 for predicting no change", "least_change_taken_as_resolved": "0.95 eV"}}}, "known_limit": "Our DFT code often warns that a k-mesh, which is shifted off Γ, lacks the crystal's symmetry. For 107 bulk crystals with that warning, the HSE06 gaps were within 0.1 eV of VASP's. Its effect on the slabs is untested.", "warnings": ["Nothing tests whether the two crystals would react, or whether this interface could be grown. Other faces, endings or oxygen contents can give very different values."], "substrate": {"formula": "Ga2O3", "space_group": "R-3c", "lattice_lengths_A": [4.985, 4.985, 13.421], "face": "(0001)", "cells_in_the_ending": 1, "outer_planes_before_relaxing": "Ga, O₃ at 0.8 Å, Ga at 1.6 Å, Ga at 2.2 Å", "hse06_gap_eV": 4.63, "spin_orbit_coupling_included": true, "bare_ionisation_energy_eV": 7.95, "bare_electron_affinity_eV": 3.31}, "film": {"formula": "WSe2", "space_group": "P6_3/mmc", "lattice_lengths_A": [3.299, 3.299, 13.083], "face": "(0001)", "cells_in_the_ending": 1, "outer_planes_before_relaxing": "Se, W at 1.7 Å", "hse06_gap_eV": 1.42, "spin_orbit_coupling_included": true, "bare_ionisation_energy_eV": 5.06, "bare_electron_affinity_eV": 3.65}, "fit": "7 cells of WSe₂(0001) on 3 of Ga₂O₃(0001), with [1-540] along [10-10], in 64.6 Å² and 204 atoms; the film is strained by −1.1% and −1.1% in the plane and +0.9% along its normal", "values": {"valence_offset_eV": 2.14, "conduction_offset_eV": -1.08, "work_of_separation_J_per_m2": 0.45, "shortest_distance_across_A": 2.9, "interface_dipole_eV": -0.74, "alignment": "straddling (type I), with the lower conduction edge in WSe₂ and the higher valence edge in WSe₂"}, "standard_errors": {}, "definitions": {"valence_offset_eV": "The film's valence edge less the substrate's.", "conduction_offset_eV": "The film's conduction edge less the substrate's.", "work_of_separation_J_per_m2": "The energy to part the interface into two relaxed slabs, with the film still strained.", "shortest_distance_across_A": "The shortest distance between an atom of the substrate and one of the film.", "interface_dipole_eV": "How far joining raises the film's levels against the substrate's, from where a common vacuum level puts them."}, "search": ["the learned potential PET-MAD, with D3's dispersion, relaxed 32 placings, and has a work of separation of 0.52 J/m² for this one", "Ga₂O₃ ends, before relaxing and in one cell of its face, in Ga, O₃ at 0.8 Å, Ga at 1.6 Å, Ga at 2.2 Å", "WSe₂ ends, before relaxing and in one cell of its face, in Se, W at 1.7 Å"], "other_endings": [], "bonding": "shortest distance across 2.90 Å (Se–Ga, the film's atom first); contacts within 1.17 times their covalent radii and 0.7 Å of both atoms' shortest: none", "structure": {"cell_A": [[0.0, 8.635, 0.0], [-7.478, -4.318, 0.0], [0.0, 0.0, 56.0]], "symbols": "Ga O O O Ga Ga O O O Ga Ga O O O Ga Ga O O O Ga Ga O O O Ga Ga O O O Ga Ga O O O Ga Ga O O O Ga Ga O O O Ga Ga O O O Ga Ga O O O Ga Ga O O O Ga Ga O O O Ga Ga O O O Ga Ga O O O Ga Ga O O O Ga Ga O O O Ga Ga O O O Ga Ga O O O Ga Ga O O O Ga Ga O O O Ga Ga O O O Ga Ga O O O Ga Ga O O O Ga Se W Se Se W Se Se W Se Se W Se Se W Se Se W Se Se W Se Se W Se Se W Se Se W Se Se W Se Se W Se Se W Se Se W Se Se W Se Se W Se Se W Se Se W Se Se W Se Se W Se Se W Se Se W Se Se W Se Se W Se Se W Se Se W Se Se W Se Se W Se", "substrate_atoms": 120, "positions_from_the_learned_potential_A": [[-4.99, 2.88, 6.93], [-3.22, 2.94, 7.06], [-5.92, 4.38, 7.07], [-0.83, 1.32, 7.07], [-2.49, 1.44, 7.95], [-2.49, 4.32, 8.31], [-1.73, 2.78, 9.3], [-4.03, 1.43, 9.31], [-1.72, 0.11, 9.3], [-4.99, 2.88, 10.16], [-2.49, 1.44, 10.72], [-5.74, 1.57, 11.55], [-3.47, 2.88, 11.55], [-5.74, 4.19, 11.55], [-2.49, 4.32, 12.38], [-4.99, 2.88, 12.97], [-4.23, 1.31, 13.79], [-4.01, 4.32, 13.79], [-1.74, 3.01, 13.79], [-2.49, 1.44, 14.62], [-2.49, 4.32, 15.2], [-3.25, 0.13, 16.03], [-0.98, 1.44, 16.03], [-3.25, 2.75, 16.03], [-4.99, 2.88, 16.85], [-2.49, 1.44, 17.44], [-4.22, 4.19, 18.26], [-6.5, 2.88, 18.26], [-4.23, 1.56, 18.27], [-2.49, 4.33, 19.09], [-4.98, 2.87, 19.66], [-3.25, 2.97, 20.53], [-5.94, 4.32, 20.5], [-0.78, 1.33, 20.53], [-2.49, 1.44, 21.52], [-2.47, 4.32, 21.85], [-1.75, 2.82, 22.77], [-4.04, 1.38, 22.78], [-1.67, 0.11, 22.78], [-4.97, 2.9, 22.92], [-0.0, 2.88, 6.93], [-5.71, -1.38, 7.06], [-0.94, 4.38, 7.07], [-3.32, 5.63, 7.07], [-4.99, 5.76, 7.95], [-4.99, 0.0, 8.31], [-4.22, -1.54, 9.3], [-6.53, -2.88, 9.31], [-4.21, 4.42, 9.3], [-0.0, 2.88, 10.16], [-4.99, -2.88, 10.72], [-0.76, 1.57, 11.55], [-5.97, -1.44, 11.55], [-0.76, 4.19, 11.55], [-4.99, -0.0, 12.38], [-0.0, 2.88, 12.97], [-6.72, -3.01, 13.79], [-6.5, -0.0, 13.79], [-4.23, -1.31, 13.79], [-4.99, 5.76, 14.62], [-4.99, -0.0, 15.2], [-5.74, 4.45, 16.03], [-3.47, 5.76, 16.03], [-5.74, -1.57, 16.03], [-0.0, 2.88, 16.85], [-4.99, 5.76, 17.44], [-6.72, -0.13, 18.26], [-1.52, 2.89, 18.27], [-6.73, -2.75, 18.26], [-4.99, -0.0, 19.09], [-0.01, 2.88, 19.66], [-5.76, -1.34, 20.5], [-0.95, 4.33, 20.52], [-3.26, 5.65, 20.5], [-4.98, 5.76, 21.47], [-4.99, 0.01, 21.85], [-4.29, -1.5, 22.73], [-6.53, -2.96, 22.73], [-4.14, 4.46, 22.72], [-7.46, -1.46, 22.95], [-2.49, 7.2, 6.93], [-0.73, 7.26, 7.06], [-3.43, 0.06, 7.07], [-5.82, 1.32, 7.07], [-0.0, 5.76, 7.95], [-0.0, 0.0, 8.31], [-6.71, 2.78, 9.3], [-1.54, 5.75, 9.31], [-6.7, 0.11, 9.3], [-2.49, -1.44, 10.16], [-0.0, 5.76, 10.72], [-3.25, 5.89, 11.55], [-0.98, 7.2, 11.55], [-3.25, -0.13, 11.55], [-0.0, 8.64, 12.38], [-2.49, 7.2, 12.97], [-1.74, 5.63, 13.79], [-1.51, -0.0, 13.79], [-6.72, 3.01, 13.79], [-0.0, 5.76, 14.62], [-0.0, 8.64, 15.2], [-0.76, 4.45, 16.03], [-5.97, 1.44, 16.03], [-0.76, 7.07, 16.03], [-2.49, 7.2, 16.85], [-0.0, 5.76, 17.44], [-1.73, -0.13, 18.27], [-4.01, -1.43, 18.26], [-1.74, 5.89, 18.26], [-7.47, 4.31, 19.09], [-2.49, -1.43, 19.66], [-0.76, 7.3, 20.52], [-3.44, 0.01, 20.52], [-5.76, 1.33, 20.53], [-0.0, 5.76, 21.51], [-0.01, 8.62, 21.85], [-6.74, 2.82, 22.76], [-1.56, 5.71, 22.76], [-6.65, 0.12, 22.76], [-2.53, -1.44, 23.01], [-6.9, -0.32, 49.07], [-1.2, 4.62, 47.39], [-6.9, -0.32, 45.72], [-1.2, 4.62, 42.41], [-6.9, -0.31, 40.73], [-1.2, 4.62, 39.05], [-6.9, -0.31, 35.81], [-1.2, 4.62, 34.13], [-6.9, -0.31, 32.45], [-1.21, 4.63, 29.15], [-6.91, -0.29, 27.48], [-1.21, 4.63, 25.8], [-4.77, 5.85, 49.07], [-6.55, -2.17, 47.39], [-4.76, 5.85, 45.72], [-6.55, -2.16, 42.41], [-4.76, 5.86, 40.73], [-6.55, -2.16, 39.05], [-4.76, 5.86, 35.81], [-6.54, -2.16, 34.13], [-4.76, 5.86, 32.45], [-6.54, -2.15, 29.13], [-4.77, 5.87, 27.44], [-6.57, -2.13, 25.79], [-0.49, 0.92, 49.07], [-2.27, 1.53, 47.39], [-0.49, 0.91, 45.72], [-2.27, 1.54, 42.41], [-0.49, 0.92, 40.73], [-2.27, 1.54, 39.05], [-0.49, 0.92, 35.81], [-2.27, 1.54, 34.13], [-0.49, 0.92, 32.45], [-2.28, 1.55, 29.14], [-0.51, 0.94, 27.47], [-2.28, 1.56, 25.78], [-2.63, 3.38, 49.07], [-4.41, 4.0, 47.39], [-2.63, 3.38, 45.72], [-4.41, 4.01, 42.41], [-2.63, 3.39, 40.73], [-4.41, 4.01, 39.05], [-2.63, 3.39, 35.81], [-4.41, 4.01, 34.13], [-2.63, 3.39, 32.45], [-4.42, 4.03, 29.13], [-2.63, 3.4, 27.47], [-4.42, 4.0, 25.8], [-5.84, 2.77, 49.07], [-0.14, 7.7, 47.39], [-5.83, 2.76, 45.72], [-0.14, 7.71, 42.41], [-5.83, 2.77, 40.73], [-0.14, 7.71, 39.05], [-5.83, 2.77, 35.81], [-0.13, 7.71, 34.13], [-5.83, 2.77, 32.45], [-0.14, 7.73, 29.15], [-5.85, 2.78, 27.48], [-0.14, 7.73, 25.8], [-1.56, 6.47, 49.07], [-3.34, -1.55, 47.39], [-1.56, 6.47, 45.72], [-3.34, -1.54, 42.41], [-1.56, 6.47, 40.73], [-3.34, -1.54, 39.05], [-1.56, 6.47, 35.81], [-3.34, -1.54, 34.13], [-1.56, 6.47, 32.45], [-3.35, -1.54, 29.13], [-1.56, 6.49, 27.47], [-3.32, -1.53, 25.79], [-3.7, 0.3, 49.07], [-5.48, 0.91, 47.39], [-3.7, 0.3, 45.72], [-5.48, 0.92, 42.41], [-3.7, 0.31, 40.73], [-5.48, 0.92, 39.05], [-3.7, 0.31, 35.81], [-5.48, 0.92, 34.13], [-3.7, 0.31, 32.45], [-5.48, 0.93, 29.15], [-3.7, 0.33, 27.46], [-5.49, 0.94, 25.8]], "relaxed_positions_A": [[-4.99, 2.88, 6.93], [-3.22, 2.94, 7.06], [-5.92, 4.38, 7.07], [-0.83, 1.32, 7.07], [-2.49, 1.44, 7.95], [-2.49, 4.32, 8.31], [-1.73, 2.78, 9.3], [-4.03, 1.43, 9.31], [-1.72, 0.11, 9.3], [-4.99, 2.88, 10.16], [-2.49, 1.44, 10.72], [-5.74, 1.57, 11.55], [-3.47, 2.88, 11.55], [-5.74, 4.19, 11.55], [-2.49, 4.32, 12.38], [-4.99, 2.88, 12.97], [-4.23, 1.31, 13.79], [-4.01, 4.32, 13.79], [-1.74, 3.01, 13.79], [-2.49, 1.44, 14.62], [-2.49, 4.32, 15.2], [-3.25, 0.13, 16.03], [-0.98, 1.44, 16.03], [-3.25, 2.75, 16.03], [-4.99, 2.88, 16.85], [-2.49, 1.44, 17.44], [-4.22, 4.19, 18.25], [-6.5, 2.88, 18.26], [-4.23, 1.56, 18.26], [-2.5, 4.33, 19.09], [-4.98, 2.87, 19.65], [-3.25, 2.98, 20.52], [-5.94, 4.32, 20.5], [-0.78, 1.33, 20.51], [-2.49, 1.44, 21.51], [-2.47, 4.33, 21.85], [-1.76, 2.82, 22.76], [-4.04, 1.38, 22.76], [-1.67, 0.11, 22.76], [-4.97, 2.89, 22.89], [-0.0, 2.88, 6.93], [-5.71, -1.38, 7.06], [-0.94, 4.38, 7.07], [-3.32, 5.63, 7.07], [-4.99, 5.76, 7.95], [-4.99, 0.0, 8.31], [-4.22, -1.54, 9.3], [-6.53, -2.88, 9.31], [-4.21, 4.42, 9.3], [-0.0, 2.88, 10.16], [-4.99, -2.88, 10.72], [-0.76, 1.57, 11.55], [-5.97, -1.44, 11.55], [-0.76, 4.19, 11.55], [-4.99, 0.0, 12.38], [0.0, 2.88, 12.97], [-6.72, -3.01, 13.79], [-6.5, 0.0, 13.79], [-4.23, -1.31, 13.79], [-4.99, 5.76, 14.62], [-4.99, 0.0, 15.2], [-5.74, 4.45, 16.03], [-3.47, 5.76, 16.03], [-5.74, -1.57, 16.03], [0.0, 2.88, 16.85], [-4.99, 5.76, 17.44], [-6.72, -0.13, 18.26], [-1.52, 2.89, 18.26], [-6.73, -2.75, 18.26], [-4.99, -0.0, 19.09], [-0.01, 2.88, 19.65], [-5.76, -1.33, 20.5], [-0.95, 4.33, 20.51], [-3.26, 5.65, 20.49], [-4.99, 5.76, 21.47], [-4.99, 0.01, 21.85], [-4.29, -1.5, 22.72], [-6.54, -2.96, 22.72], [-4.14, 4.46, 22.71], [-7.46, -1.46, 22.93], [-2.49, 7.2, 6.93], [-0.73, 7.26, 7.06], [-3.43, 0.06, 7.07], [-5.82, 1.32, 7.07], [-0.0, 5.76, 7.95], [-0.0, 0.0, 8.31], [-6.71, 2.78, 9.3], [-1.54, 5.75, 9.31], [-6.7, 0.11, 9.3], [-2.49, -1.44, 10.16], [-0.0, 5.76, 10.72], [-3.25, 5.89, 11.55], [-0.98, 7.2, 11.55], [-3.25, -0.13, 11.55], [0.0, 8.64, 12.38], [-2.49, 7.2, 12.97], [-1.74, 5.63, 13.79], [-1.51, 0.0, 13.79], [-6.72, 3.01, 13.79], [0.0, 5.76, 14.62], [0.0, 8.64, 15.2], [-0.76, 4.45, 16.03], [-5.97, 1.44, 16.03], [-0.76, 7.07, 16.03], [-2.49, 7.2, 16.85], [0.0, 5.76, 17.44], [-1.73, -0.13, 18.26], [-4.01, -1.43, 18.26], [-1.74, 5.88, 18.26], [-7.47, 4.31, 19.09], [-2.49, -1.43, 19.66], [-0.76, 7.3, 20.51], [-3.45, 0.01, 20.51], [-5.76, 1.33, 20.52], [-0.0, 5.76, 21.51], [-0.01, 8.62, 21.85], [-6.74, 2.81, 22.75], [-1.56, 5.72, 22.75], [-6.65, 0.12, 22.75], [-2.53, -1.44, 23.0], [-6.91, -0.3, 49.02], [-1.21, 4.63, 47.34], [-6.91, -0.3, 45.67], [-1.21, 4.64, 42.35], [-6.91, -0.29, 40.68], [-1.21, 4.64, 39.0], [-6.91, -0.29, 35.75], [-1.21, 4.64, 34.07], [-6.91, -0.29, 32.39], [-1.21, 4.63, 29.16], [-6.91, -0.29, 27.48], [-1.21, 4.63, 25.79], [-4.78, 5.87, 49.02], [-6.56, -2.15, 47.34], [-4.77, 5.87, 45.67], [-6.55, -2.14, 42.35], [-4.77, 5.88, 40.68], [-6.55, -2.14, 39.0], [-4.77, 5.88, 35.75], [-6.55, -2.14, 34.07], [-4.77, 5.88, 32.39], [-6.54, -2.15, 29.14], [-4.77, 5.87, 27.44], [-6.57, -2.13, 25.79], [-0.5, 0.93, 49.02], [-2.28, 1.55, 47.34], [-0.5, 0.93, 45.67], [-2.28, 1.56, 42.35], [-0.5, 0.94, 40.68], [-2.28, 1.56, 39.0], [-0.5, 0.94, 35.75], [-2.28, 1.56, 34.07], [-0.5, 0.94, 32.39], [-2.28, 1.55, 29.15], [-0.51, 0.94, 27.47], [-2.28, 1.56, 25.78], [-2.64, 3.4, 49.02], [-4.42, 4.02, 47.34], [-2.64, 3.4, 45.67], [-4.42, 4.03, 42.35], [-2.64, 3.41, 40.68], [-4.42, 4.03, 39.0], [-2.64, 3.41, 35.75], [-4.42, 4.02, 34.07], [-2.64, 3.41, 32.39], [-4.42, 4.03, 29.14], [-2.63, 3.4, 27.47], [-4.42, 3.99, 25.79], [-5.85, 2.78, 49.02], [-0.15, 7.72, 47.34], [-5.84, 2.78, 45.67], [-0.14, 7.73, 42.35], [-5.84, 2.79, 40.68], [-0.14, 7.73, 39.0], [-5.84, 2.79, 35.75], [-0.14, 7.73, 34.07], [-5.84, 2.79, 32.39], [-0.14, 7.72, 29.16], [-5.85, 2.78, 27.48], [-0.14, 7.72, 25.79], [-1.57, 6.48, 49.02], [-3.35, -1.53, 47.34], [-1.57, 6.48, 45.67], [-3.35, -1.53, 42.35], [-1.57, 6.49, 40.68], [-3.35, -1.53, 39.0], [-1.57, 6.49, 35.75], [-3.35, -1.53, 34.07], [-1.57, 6.49, 32.39], [-3.35, -1.54, 29.13], [-1.55, 6.48, 27.47], [-3.31, -1.53, 25.79], [-3.71, 0.32, 49.02], [-5.49, 0.93, 47.34], [-3.71, 0.32, 45.67], [-5.49, 0.94, 42.35], [-3.7, 0.32, 40.68], [-5.49, 0.94, 39.0], [-3.7, 0.32, 35.75], [-5.49, 0.94, 34.07], [-3.7, 0.32, 32.39], [-5.48, 0.94, 29.15], [-3.7, 0.33, 27.46], [-5.49, 0.94, 25.79]], "largest_force_eV_per_A": 0.047}, "run_times": ["structure search with the learned potential PET-MAD and D3 (204 atoms): 575 s on 16 vCPUs (AMD EPYC).", "r²SCAN+rVV10 potentials and edges of a bulk crystal in our DFT code, 2 runs (6 to 10 atoms): 5 to 6 s each on 16 vCPUs (AMD EPYC).", "HSE06 band edges of a bulk crystal in our DFT code, 2 runs (6 to 10 atoms): 7 to 15 s each on 16 vCPUs (AMD EPYC).", "r²SCAN+rVV10 relaxation of a slab in our DFT code, 3 runs (84 to 204 atoms): 75 to 364 s each on 16 vCPUs (AMD EPYC, Intel Xeon).", "r²SCAN+rVV10 single point of a slab in our DFT code (204 atoms): 463 s on 60 vCPUs (AMD EPYC).", "r²SCAN+rVV10 single point of a slab in our DFT code, 2 runs (84 to 120 atoms): 115 to 212 s each on 16 vCPUs (AMD EPYC, Intel Xeon)."]}